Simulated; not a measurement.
{"formula": "InHfF5", "space_group": "P2_1/c", "property": "lattice thermal conductivity", "of": {"temperature_K": 300}, "method": {"name": "harmonic phonons by finite displacements in r²SCAN", "program": "Our DFT code for the forces and phonopy 4.13 for the interpolation, with our own scripts for the force constants and sums", "known_error": "In our tests of r²SCAN, 11 of 136 crystals with a measured structure had an imaginary mode, and in 7 crystals whose lowest mode was at 20i to 73i cm⁻¹, VASP's lay within 9 cm⁻¹ of it."}, "notes": ["Wavevectors q are in the reciprocal axes of the conventional cell.", "The values leave out spin–orbit coupling.", "The remaining notes are on the crystal's structure and ground state.", "The gap of a halide in r²SCAN is typically 25 to 35% too narrow, by our tests."], "structure": {"cell": {"a": 7.434, "b": 7.894, "c": 7.834, "beta": 114.32}, "sites": [["In", "4e", 0.0187, 0.0992, 0.2963], ["Hf", "4e", 0.4856, 0.6635, 0.6608], ["F", "4e", 0.1942, 0.7077, 0.5872], ["F", "4e", 0.2308, 0.2218, 0.6763], ["F", "4e", 0.3271, 0.0128, 0.9391], ["F", "4e", 0.4705, 0.7124, 0.9249], ["F", "4e", 0.4801, 0.5626, 0.2023]], "relaxed_in": "r²SCAN", "starting_structure": "a guess, made by putting other elements into another crystal's structure, and relaxing or resizing it with learned potentials"}, "values": {"conductivity_W_per_m_K": null}, "ground_state": {"method": "r²SCAN", "program": "our DFT code", "energy_above_hull_meV_per_atom": 7, "magnetic_order": "none"}, "notes_on_the_results": {"notes": ["No conductivity was calculated, since the Boltzmann equation needs every phonon to be real.", "There are imaginary modes at 2 of the 8 wavevectors that were calculated. The lowest calculated mode is 13i cm⁻¹ at q = (1/2, 0, 0). It has 93% of its kinetic energy on In, and moves the atoms mostly along c. In moves furthest. So the crystal would probably distort at 0 K, unless zero-point motion prevents it. Heat can make such a structure stable, which harmonic phonons can't show."]}, "run_times": {"this_property": ["Our DFT code, r²SCAN single point (28 atoms, 32 k-points): 44 s on 4 vCPUs (Intel Xeon).", "Our DFT code, r²SCAN single point, 189 runs: from 8 s (28 atoms, 32 k-points) to 77 s (56 atoms, 16 k-points) on 16 vCPUs, summing to 2.0 h.", "Our DFT code, r²SCAN DFPT permittivity and Born charges with their ground state (28 atoms, 3×3×3 k-mesh, further k-points of its own for the field's response): 22 s on 16 vCPUs (AMD EPYC).", "phonopy, phonon spectrum and thermal properties from given force constants (28 atoms): 9 s on 4 vCPUs (AMD EPYC).", "phonopy, phonon density of states from given force constants (28 atoms): 4 s on 4 vCPUs (AMD EPYC).", "Together these used 33 vCPU-hours."]}}